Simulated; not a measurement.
{"property": "cleavage with guests", "host": "GaN", "host_structure": "wurtzite", "plane": "(1 0 -1 0)", "guest": "N between sites", "coverage": "1.51 per nm², which is 1 in 4 of the plane's own cells", "series": ["The cleavage of wurtzite GaN on (1 0 -1 0), with guests between sites, 1 in 4 cells", "The cleavage of wurtzite GaN on (1 0 -1 0), with N between sites"], "definition": "The guests lie in an ordered sheet at the cut. The work of separation is the energy to part the crystal at a cut, per unit area, and so is the sum of the two new faces' energies. The rigid one moves the two sides apart with no atom relaxed, and the traction is its slope with the opening. The relaxed work's change for each guest is the guest's energy on the new face less that in the crystal, which is the segregation energy in Rice and Wang's theory of embrittlement. A negative one weakens the crystal. The number of guests is fixed, as in a fast fracture, and every cell is neutral. The relaxed work takes them from their lowest form in the crystal to their lowest on a face, and the rigid one parts the crystal as it has relaxed around them. The rigid values are those of one cut. The cut one layer further along, or one that leaves the guests on the other half, can be weaker. Other defects of the same atoms in the crystal, such as a guest on a host atom's site, with that atom pushed out, weren't searched, and may be lower. The z axis is the plane's normal, so a slab's upper face is (1 0 -1 0).", "method": "r²SCAN in VASP 6.6.1 (a patched build), on 64 sites that are 11.0 Å thick, in a cell of 8.22 × 8.22 Å at 78°, with about 12.5 Å of vacuum once they're apart. The learned potential PET-MAD ranked the plane's cuts, of which r²SCAN's lowest was taken, and searched the clean faces for a reconstruction in this cell. It then relaxed the guest from a grid over the faces and from just under them, and from the crystal's empty spheres and bonds near the cut, in 266 relaxations. r²SCAN relaxed the lowest forms, and every value and structure here is DFT's. In the crystal the plane's lattice and the cell's lean were held, and its height relaxed on the coarser mesh, so the traction at no opening isn't quite zero. Moments were tried with the guest in the crystal and on a face. Proposed forms in which a layer peels off were left out, since in a metastable crystal they begin another phase. So were clean faces on which the search's heat or hard shakes had put an atom on another element's site, or sunk one metal below another, which takes diffusion. The slab's middle, with 16 of its atoms, was held as in the crystal. The rest was relaxed on 8 k-points, and the energy is on 15 k-points, with Gaussian smearing of 0.1 eV and, where its faces differ, a dipole correction. A relaxation had that only if the slab has a gap and its two vacuum levels differ by over 1 eV. The closed cell has the same points in the plane, and its cut was opened by lengthening its third vector, with fewer points along that as it opens. All values are from plane waves to 600 eV and the PAW datasets Ga_h and N_GW_new. Stresses were corrected for the basis's Pulay stress. Moments, parallel on each face, were tried on the atoms that lose bonds, in the rigid cut and in any low slab with a gap under 0.6 eV. A magnetic state is given if it's over 4 meV lower, so where moments are just setting in, a traction can be too high by a few per cent of the peak. PBEsol and r²SCAN+rVV10 repeated the key energies, and the traction at r²SCAN's peak, as single points on its structures, strained to their own lattices, but for r²SCAN+rVV10, which is on r²SCAN's. HSE06 repeated the relaxed work on the unstrained structures and 4 k-points, with r²SCAN's change to the finer mesh added. The other functionals had the starting moments of r²SCAN's magnetic states, and tried no others. Bader's charges are from critic2. Neighbours are listed out to 2.38 Å, or to 1.22 times the nearest one's distance if that is more, and gaps are those on the k-mesh. There is no spin–orbit coupling, zero-point motion or temperature.", "known_errors": "Values of this sort haven't been checked against measurements. In a few tests, a finer k-mesh, a thicker slab or single points in a second code, our DFT code, moved a guest's change in the relaxed work by about 0.01 eV, or under 1% of its cell's work. A harder search of 9 random cases moved none by over 0.01 eV. Those forms are included, but a face, or a guest on a site, may have a lower one too. The changes in the rigid work and the traction depend far more on the guest's form, and on how it lies to the cut: with N in AlN, two equally low forms give the first as 0.0 and −1.0 eV. ", "doubts": ["Some of these results are doubtful; see the notes after them."], "change_in_the_relaxed_work_eV_per_guest": {"r2SCAN": -2.85, "PBEsol": -2.57, "r2SCAN+rVV10": -2.75, "HSE06": -2.97}, "agreement_on_that_change": "The methods agree on the sign. They span 0.4 eV, or 14% of their mean size.", "change_in_the_relaxed_work_percent": {"r2SCAN": -18.6, "PBEsol": -17.6, "r2SCAN+rVV10": -16.1, "HSE06": -20.1}, "change_in_the_rigid_work_eV_per_guest": {"r2SCAN": -0.9, "PBEsol": -0.89, "r2SCAN+rVV10": -0.91}, "change_in_the_peak_traction_percent": {"r2SCAN": -4.6, "PBEsol": -4.4, "r2SCAN+rVV10": -4.3}, "agreement_on_the_traction's_change": "The methods agree on the sign. They span 0.3 percentage points, or 7% of their mean size.", "relaxed_work_of_separation_J_per_m2": {"with_guests": {"r2SCAN": 3.02, "PBEsol": 2.92, "r2SCAN+rVV10": 3.46, "HSE06": 2.86}, "clean": {"r2SCAN": 3.71, "PBEsol": 3.55, "r2SCAN+rVV10": 4.13, "HSE06": 3.58}}, "peak_traction_GPa": {"with_guests": {"r2SCAN": 35.7, "PBEsol": 34.5, "r2SCAN+rVV10": 36.9}, "clean": {"r2SCAN": 37.4, "PBEsol": 36.0, "r2SCAN+rVV10": 38.6}}, "cut": {"bonds_broken_in_the_cell": "8 Ga–N of 1.95 Å", "outermost_atoms": "4 Ga + 4 N on both faces", "gap_between_its_atomic_planes_ang": 1.84}, "perfect_crystal_r2SCAN": {"space_group": "P6_3mc (186)", "conventional_cell_to_which_the_indices_refer": {"a_ang": 3.187, "c_ang": 5.192, "gamma": 120.0}, "gap_eV": 2.31, "atoms": [{"element": "Ga", "neighbours_ang": "4 N at 1.950", "bader_charge_e": 1.63}, {"element": "N", "neighbours_ang": "4 Ga at 1.950", "bader_charge_e": -1.63}]}, "guest_in_the_crystal_r2SCAN": {"distance_from_the_cut's_middle_ang": 0.39, "neighbours_ang": "1 N at 1.351, 1 Ga at 1.890, 1 Ga at 1.908", "bader_charge_e": -0.8, "moment_muB": 0.46, "expansion_along_the_normal_ang": 0.15, "gap_eV": 0.91, "starts_on_the_coarser_mesh": [{"start": "one of the search's", "energy_eV": 0.4, "distance_from_the_cut's_middle_ang": 0.39, "neighbours_ang": "1 N at 1.343, 2 Ga at 1.876"}, {"start": "one of the search's", "energy_eV": 0.4, "distance_from_the_cut's_middle_ang": 1.41, "neighbours_ang": "1 N at 1.343, 2 Ga at 1.883"}, {"start": "a trial of moments on every atom", "ended": "as the one given"}, {"start": "a trial of moments on every atom", "energy_eV": 0.08, "distance_from_the_cut's_middle_ang": 1.48, "neighbours_ang": "1 N at 1.344, 2 Ga at 1.884", "moment_muB": 0.46}, {"start": "a shake of the best", "energy_eV": 0.0}], "structure": {"cell_ang": [[6.375, -5.192, 0.0], [6.375, 5.192, 0.0], [0.0, 0.0, 11.191]], "atoms_ang": ["Ga 0.014 0.108 0.956", "N 0.014 -1.836 1.023", "Ga 1.607 -2.547 1.908", "N 1.668 -4.512 1.994", "Ga 1.598 0.024 3.734", "N 1.607 -1.932 3.759", "Ga 3.196 -2.582 4.684", "N 3.236 -4.533 4.687", "Ga 3.166 -0.002 6.500", "N 3.192 -1.953 6.527", "Ga 4.782 -2.631 7.436", "N 4.805 -4.573 7.467", "Ga 4.634 -0.124 9.157", "N 4.698 -2.053 9.274", "Ga 6.389 -2.358 10.262", "N 6.389 -4.446 10.292", "Ga 3.216 0.017 0.953", "N 3.196 -1.943 0.939", "Ga 4.781 -2.568 1.900", "N 4.779 -4.514 1.888", "Ga 4.766 0.018 3.809", "N 4.789 -1.938 3.759", "Ga 6.389 -2.579 4.685", "N 6.389 -4.537 4.682", "Ga 6.389 0.010 6.545", "N 6.389 -1.953 6.543", "Ga 7.997 -2.631 7.436", "N 7.973 -4.573 7.467", "Ga 8.144 -0.124 9.157", "N 8.080 -2.053 9.274", "Ga 9.629 -2.613 10.282", "N 9.612 -4.568 10.274", "Ga 6.389 0.019 1.264", "N 6.389 -1.905 1.007", "Ga 7.998 -2.568 1.900", "N 7.999 -4.514 1.888", "Ga 8.012 0.018 3.809", "N 7.989 -1.938 3.759", "Ga 9.583 -2.582 4.684", "N 9.543 -4.533 4.687", "Ga 9.612 -0.002 6.500", "N 9.587 -1.953 6.527", "Ga 11.172 -2.578 7.487", "N 11.127 -4.536 7.402", "Ga 11.192 0.073 9.349", "N 11.186 -1.910 9.335", "Ga 12.764 -2.379 10.350", "N 12.764 -5.203 9.881", "Ga 9.562 0.017 0.953", "N 9.582 -1.943 0.939", "Ga 11.171 -2.547 1.908", "N 11.111 -4.512 1.994", "Ga 11.180 0.024 3.734", "N 11.171 -1.932 3.759", "Ga 12.764 -2.583 4.690", "N 12.764 -4.542 4.698", "Ga 12.764 -0.009 6.530", "N 12.764 -1.963 6.542", "Ga 14.356 -2.578 7.487", "N 14.401 -4.536 7.402", "Ga 14.336 0.073 9.349", "N 14.342 -1.910 9.335", "Ga 15.899 -2.613 10.282", "N 15.916 -4.568 10.274", "N 0.014 -4.229 10.817"]}}, "guest_on_a_face_r2SCAN": {"face": "upper", "height_over_the_host's_outermost_atom_ang": 1.08, "neighbours_ang": "1 N at 1.097", "bader_charge_e": 0.08, "moment_muB": 0.0, "slab_gap_eV": 1.05, "ionisation_energy_of_the_highest_filled_level_which_may_be_a_surface_state_eV": {"upper_face": 4.39, "lower_face": 4.75}, "moment_muB_per_cell": 1.0, "starts_on_the_coarser_mesh": [{"start": "one of the search's", "energy_eV": 0.29, "face": "upper", "height_over_the_host's_outermost_atom_ang": 1.08, "neighbours_ang": "1 N at 1.097"}, {"start": "one of the search's", "energy_eV": 0.29, "face": "upper", "height_over_the_host's_outermost_atom_ang": 1.07, "neighbours_ang": "1 N at 1.097"}, {"start": "one of the search's", "energy_eV": 0.29, "face": "upper", "height_over_the_host's_outermost_atom_ang": 1.1, "neighbours_ang": "1 N at 1.097"}, {"start": "one of the search's", "energy_eV": 0.28, "face": "upper", "height_over_the_host's_outermost_atom_ang": 1.04, "neighbours_ang": "1 N at 1.097"}, {"start": "a trial of moments", "ended": "as the one given"}, {"start": "a trial of moments", "energy_eV": 0.0}, {"start": "a trial of moments", "energy_eV": 0.0}, {"start": "a trial of moments", "energy_eV": 0.0}, {"start": "a shake of the best", "energy_eV": 0.0}], "structure": {"cell_ang": [[6.375, -5.192, 0.0], [6.375, 5.192, 0.0], [0.0, 0.0, 24.9]], "atoms_ang": ["Ga 0.000 -0.177 6.497", "N 0.000 -1.972 6.250", "Ga 1.594 -2.592 7.049", "N 1.593 -4.543 7.126", "Ga 1.595 -0.028 9.028", "N 1.594 -1.973 8.991", "Ga 3.187 -2.597 9.902", "N 3.187 -4.552 9.902", "Ga 3.187 -0.001 11.742", "N 3.187 -1.956 11.742", "Ga 4.781 -2.620 12.623", "N 4.785 -4.567 12.661", "Ga 4.690 0.044 14.541", "N 4.764 -1.929 14.537", "Ga 6.386 -2.756 15.132", "N 6.437 -4.565 15.363", "Ga 3.187 -0.177 6.496", "N 3.187 -1.972 6.250", "Ga 4.781 -2.592 7.049", "N 4.781 -4.543 7.126", "Ga 4.780 -0.028 9.028", "N 4.781 -1.973 8.991", "Ga 6.375 -2.597 9.902", "N 6.375 -4.552 9.902", "Ga 6.375 -0.001 11.742", "N 6.375 -1.956 11.742", "Ga 7.982 -2.602 12.638", "N 7.982 -4.555 12.638", "Ga 7.955 -0.027 14.602", "N 7.993 -1.977 14.513", "Ga 9.562 -2.806 15.450", "N 9.504 -7.013 17.607", "Ga 6.374 -0.177 6.497", "N 6.374 -1.972 6.250", "Ga 7.968 -2.592 7.049", "N 7.968 -4.543 7.124", "Ga 7.969 -0.029 9.029", "N 7.968 -1.974 8.991", "Ga 9.562 -2.597 9.902", "N 9.562 -4.552 9.902", "Ga 9.562 -0.001 11.742", "N 9.562 -1.956 11.742", "Ga 11.142 -2.603 12.637", "N 11.143 -4.556 12.639", "Ga 11.169 -0.028 14.603", "N 11.132 -1.977 14.512", "Ga 12.738 -2.756 15.130", "N 12.688 -4.565 15.363", "Ga 9.562 -0.176 6.498", "N 9.562 -1.971 6.250", "Ga 11.156 -2.592 7.049", "N 11.155 -4.543 7.124", "Ga 11.156 -0.029 9.029", "N 11.156 -1.974 8.991", "Ga 12.750 -2.597 9.902", "N 12.750 -4.552 9.902", "Ga 12.750 -0.001 11.742", "N 12.750 -1.956 11.742", "Ga 14.343 -2.620 12.623", "N 14.339 -4.567 12.660", "Ga 14.435 0.044 14.540", "N 14.360 -1.928 14.536", "Ga 15.937 -2.793 15.162", "N 15.937 -4.588 15.396", "N 3.025 -1.687 18.690"]}}, "clean_slab_r2SCAN": {"slab_gap_eV": 1.92, "ionisation_energy_of_the_highest_filled_level_which_may_be_a_surface_state_eV": 5.81, "largest_move_from_the_crystal's_sites_ang": 0.32}, "rigid_opening_with_guests_r2SCAN": {"columns": ["opening_ang", "energy_J_per_m2", "traction_GPa", "gap_eV", "largest_moment_muB"], "rows": ["0 | 0.0 | 0.16 | 0.91 | 0.46", "0.25 | 0.473 | 30.9 | 1.01 | 0.48", "0.45 | 1.151 | 35.7 | 0.85 | 0.5", "0.65 | 1.85 | 33.6 | 0.69 | 0.52", "0.9 | 2.613 | 27.1 | 0.48 | 0.53", "1.4 | 3.629 | 14.2 | 0.14 | 0.56", "2.2 | 4.283 | 4.19 | 0.0 | 0.6", "apart | 4.559 | – | 0.0 | 0.63"]}, "rigid_opening_clean_r2SCAN": {"columns": ["opening_ang", "energy_J_per_m2", "traction_GPa", "gap_eV"], "rows": ["0 | 0.0 | 0.19 | 2.31", "0.25 | 0.491 | 32.5 | 2.12", "0.45 | 1.204 | 37.4 | 1.92", "0.65 | 1.931 | 35.0 | 1.71", "0.9 | 2.73 | 28.5 | 1.45", "1.4 | 3.792 | 15.0 | 1.02", "2.2 | 4.479 | 4.8 | 0.72", "apart | 4.778 | – | 0.74"]}, "notes_on_the_results": {"doubts": ["On the face the guest has paired with one of the host's N atoms at 1.10 Å, as in a molecule, so the change in the relaxed work includes that reaction."]}, "run_times": ["r²SCAN relaxation of the crystal, in VASP (4 atoms): 266 s on 16 vCPUs (AMD EPYC).", "a search of cuts and their faces on the learned potential PET-MAD (16 atoms): 116 s on 16 vCPUs (AMD EPYC).", "r²SCAN relaxation of a slab, in VASP (16 atoms): 957 s on 16 vCPUs (AMD EPYC).", "r²SCAN relaxation of a slab, from a shake, in VASP (16 atoms): 682 s on 16 vCPUs (AMD EPYC).", "a search of faces in a wider cell on the learned potential PET-MAD (64 atoms): 796 s on 16 vCPUs (AMD EPYC).", "r²SCAN relaxation of a slab, in VASP, 14 runs (64 to 65 atoms): 1,325 to 15,575 s each on 32 vCPUs (AMD EPYC, Intel Xeon).", "r²SCAN relaxation of a slab, from a shake, in VASP, 2 runs (64 to 65 atoms): 5,684 to 12,540 s each on 32 vCPUs (AMD EPYC).", "a search of a guest's sites on the learned potential PET-MAD (64 atoms): 433 s on 16 vCPUs (Intel Xeon).", "r²SCAN single point of the closed cell, in VASP, 5 runs (64 to 65 atoms): 371 to 4,934 s each on 32 vCPUs (AMD EPYC, Intel Xeon).", "r²SCAN single point of a slab, in VASP, 6 runs (64 to 65 atoms): 1,349 to 7,134 s each on 32 vCPUs (AMD EPYC, Intel Xeon).", "r²SCAN single point of a partly opened cut, in VASP, 12 runs (64 to 65 atoms): 931 to 13,390 s each on 32 vCPUs (AMD EPYC, Intel Xeon).", "PBEsol relaxation of the crystal, in VASP (4 atoms): 34 s on 16 vCPUs (AMD EPYC).", "PBEsol single point of the closed cell, in VASP, 2 runs (64 to 65 atoms): 658 to 1,661 s each on 32 vCPUs (AMD EPYC).", "PBEsol single point of a slab, in VASP, 4 runs (64 to 65 atoms): 1,044 to 4,095 s each on 32 vCPUs (AMD EPYC).", "PBEsol single point of a partly opened cut, in VASP, 2 runs (64 to 65 atoms): 614 to 1,829 s each on 32 vCPUs (AMD EPYC).", "r²SCAN+rVV10 single point of the closed cell, in VASP, 2 runs (64 to 65 atoms): 1,183 to 5,206 s each on 32 vCPUs (AMD EPYC).", "r²SCAN+rVV10 single point of a slab, in VASP, 4 runs (64 to 65 atoms): 1,398 to 7,049 s each on 32 vCPUs (AMD EPYC).", "r²SCAN+rVV10 single point of a partly opened cut, in VASP, 2 runs (64 to 65 atoms): 1,674 to 5,059 s each on 32 vCPUs (Intel Xeon).", "HSE06 single point of the closed cell, in VASP, 2 runs (64 to 65 atoms): 3,722 to 11,542 s each on 32 vCPUs (AMD EPYC).", "HSE06 single point of a slab, in VASP, 2 runs (64 to 65 atoms): 10,898 to 25,200 s each on 32 vCPUs (AMD EPYC).", "a search of a guest's sites under the faces on the learned potential PET-MAD (64 atoms): 85 s on 16 vCPUs (AMD EPYC).", "a search of a guest's sites in the crystal on the learned potential PET-MAD (64 atoms): 131 s on 16 vCPUs (Intel Xeon).", "r²SCAN relaxation of the crystal with its guest, in VASP, 5 runs (65 atoms): 3,548 to 7,566 s each on 32 vCPUs (AMD EPYC).", "r²SCAN relaxation of the crystal with its guest, from a shake, in VASP (65 atoms): 9,468 s on 32 vCPUs (AMD EPYC)."]}